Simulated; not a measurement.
{"material": "F-43m ZnS(110) on Pm-3m Ca₃PN(110)", "family": "junctions of semiconductors and insulators", "design": {"substrate": "Ca3PN", "film": "ZnS", "fit": 1}, "method": "One abrupt interface between two stoichiometric slabs in vacuum, at 0 K, with the film strained to the substrate. Indices are on the axes of each space group's standard setting. Each crystal was relaxed beforehand in r²SCAN+rVV10 in VASP. The learned potential PET-MAD ranked its faces and endings, and with D3 chose the arrangement, and but for magnetic metals and some other magnets set the film's thinning and inner displacements and each slab's far face, which DFT holds as they are. r²SCAN+rVV10 in our DFT code (PAW, 480 eV, dipole correction) relaxed up to 6 Å on each side of the interface, and the same atoms of each slab alone, for up to three pairs of endings. The values are those of the pair with the highest work of separation less the cost of its two cuts, which is the potential's less what the bare slabs gain in DFT. Band edges are those of the unstrained bulk crystals in HSE06, plus any spin–orbit shift from r²SCAN in VASP, lined up by the atoms' potentials in each slab's middle, and followed to the interface along any field there.", "check_against_measurements": {"summary": "The valence offsets were compared with published measurements on 103 pairs, whatever face was measured, and the conduction offsets on 40, many of them derived from measured gaps. They were 0.91 and 0.93 eV off (root mean square). Half of the valence offsets were within 0.38 eV, but 19 missed by over 1 eV, and the worst by 3.9 eV. Sorted afterwards, those with a face that is said to be made neutral by a partly filled plane, or with a warning of a field, did no better than predicting no change, and those with a gap of over 6 eV were about 1.2 eV off. The work and the dipole are unchecked. About a fifth of the library was added after this comparison: most of its magnets, ordered alloys and semimetals, every crystal of over 24 atoms, and those with Pr, Nd or a noble gas.", "properties": {"valence offset": {"bar": "missed, with a mean error in a change of 0.92 eV, against a bar of 0.35 and 1.76 for predicting no change", "least_change_taken_as_resolved": "0.95 eV"}, "conduction offset": {"bar": "missed, with a mean error in a change of 0.70 eV, against a bar of 0.35 and 1.42 for predicting no change", "least_change_taken_as_resolved": "0.95 eV"}}}, "known_limit": "Our DFT code often warns that a k-mesh, which is shifted off Γ, lacks the crystal's symmetry. For 107 bulk crystals with that warning, the HSE06 gaps were within 0.1 eV of VASP's. Its effect on the slabs is untested.", "warnings": ["Nothing tests how far the two crystals would react in time, or whether this interface could be grown. Other faces, endings or oxygen contents can give very different values."], "caution": "Some of these results are doubtful; see the notes after them.", "substrate": {"formula": "Ca3PN", "space_group": "Pm-3m", "lattice_lengths_A": [4.697, 4.697, 4.697], "face": "(110)", "cells_in_the_ending": 1, "outer_planes_before_relaxing": "Ca, CaPN at 1.7 Å (the cut goes through a plane of Ca₂, and leaves it partly filled, with Ca)", "on_the_relaxed_bare_face": "each element's outermost atom lies at a depth of 0.0 Å for Ca, 1.0 Å for N and 1.3 Å for P", "hse06_gap_eV": 1.62, "r2scan_rvv10_gap_without_spin_orbit_coupling_eV": 1.11, "spin_orbit_coupling_included": false, "bare_ionisation_energy_eV": 2.17, "bare_electron_affinity_eV": 0.55}, "film": {"formula": "ZnS", "space_group": "F-43m", "lattice_lengths_A": [5.37, 5.37, 5.37], "face": "(110)", "cells_in_the_ending": 1, "outer_planes_before_relaxing": "ZnS, ZnS at 1.9 Å", "on_the_relaxed_bare_face": "each element's outermost atom lies at a depth of 0.0 Å for S and 0.6 Å for Zn", "note": "The lattice lengths are the unstrained crystal's, and the bare levels the strained film's.", "hse06_gap_eV": 3.4, "r2scan_rvv10_gap_without_spin_orbit_coupling_eV": 2.7, "spin_orbit_coupling_included": true, "bare_ionisation_energy_eV": 6.78, "bare_electron_affinity_eV": 3.37}, "fit": "3 cells of ZnS(110) on 2 of Ca₃PN(110), with [1-1-2] along [1-10], in 62.4 Å² and 130 atoms; the film is strained by +1.0% and +1.0% in the plane and −0.6% along its normal", "values": {"valence_offset_eV": -1.53, "conduction_offset_eV": 0.26, "work_of_separation_J_per_m2": 1.67, "shortest_distance_across_A": 1.86, "interface_dipole_eV": 3.08, "alignment": "straddling (type I), with the lower conduction edge in Ca₃PN and the higher valence edge in Ca₃PN"}, "standard_errors": {}, "definitions": {"valence_offset_eV": "The film's valence edge less the substrate's.", "conduction_offset_eV": "The film's conduction edge less the substrate's.", "work_of_separation_J_per_m2": "The energy to part the interface into two relaxed slabs, with the film still strained.", "shortest_distance_across_A": "The shortest distance between an atom of the substrate and one of the film.", "interface_dipole_eV": "How far joining raises the film's levels against the substrate's, from where a common vacuum level puts them."}, "search": ["the learned potential PET-MAD, with D3's dispersion, relaxed 32 placings, and has a work of separation of 1.69 J/m² for this one", "Ca₃PN ends, before relaxing and in one cell of its face, in Ca, CaPN at 1.7 Å (the cut goes through a plane of Ca₂, and leaves it partly filled, with Ca)", "ZnS ends, before relaxing and in one cell of its face, in ZnS, ZnS at 1.9 Å"], "other_endings": [], "bonding": "shortest distance across 1.86 Å (Zn–N, the film's atom first); contacts within 1.17 times their covalent radii and 0.7 Å of both atoms' shortest: Zn–N 3.2 per nm² at 1.86–2.00 Å, Zn–P 3.2 per nm² at 2.19–2.52 Å, S–Ca 14.4 per nm² at 2.74–3.14 Å, Zn–Ca 3.2 per nm² at 3.12–3.18 Å", "structure": {"cell_A": [[0.0, 6.643, 0.0], [-9.395, 0.0, 0.0], [0.0, 0.0, 53.76]], "symbols": "Ca Ca P N Ca Ca Ca P N Ca Ca Ca P N Ca Ca Ca P N Ca Ca Ca P N Ca Ca Ca P N Ca Ca Ca P N Ca Ca Ca P N Ca Ca Ca P N Ca Ca Ca P N Ca Ca Ca P N Ca Ca Ca P N Ca Ca Ca P N Ca Ca Ca P N Ca Zn S Zn S Zn S Zn S Zn S Zn S Zn S Zn S Zn S Zn S Zn S Zn S Zn S Zn S Zn S Zn S Zn S Zn S Zn S Zn S Zn S Zn S Zn S Zn S Zn S Zn S Zn S Zn S Zn S Zn S", "substrate_atoms": 70, "positions_from_the_learned_potential_A": [[-2.35, 5.43, 6.56], [-4.7, 3.08, 7.6], [-4.7, 6.52, 7.91], [-2.35, 3.47, 7.62], [-2.35, 1.42, 9.09], [-2.35, 4.7, 9.59], [-4.7, 0.04, 10.99], [-4.7, 3.27, 11.05], [-2.35, 6.62, 10.98], [-2.35, 4.98, 12.63], [-2.35, 1.66, 12.63], [-4.7, 3.32, 14.29], [-4.7, 0.0, 14.29], [-2.35, 3.32, 14.29], [-2.35, 1.66, 15.95], [-2.35, 4.98, 15.95], [-4.7, 0.0, 17.61], [-4.7, 3.32, 17.61], [-2.35, 0.0, 17.61], [-2.35, 4.98, 19.28], [-2.35, 1.66, 19.28], [-4.7, 3.32, 20.94], [-4.7, 0.0, 20.94], [-2.35, 3.32, 20.94], [-2.35, 1.66, 22.6], [-2.35, 4.98, 22.6], [-4.69, 6.54, 24.04], [-4.76, 3.33, 24.09], [-2.35, 0.05, 24.25], [-2.36, 5.16, 26.03], [-2.78, 1.84, 25.84], [-4.73, 3.61, 28.31], [-4.68, 6.56, 26.95], [-2.42, 3.42, 27.53], [-1.56, 5.71, 29.65], [-7.05, 5.43, 6.56], [-0.0, 3.08, 7.6], [-0.01, 6.52, 7.91], [-7.05, 3.47, 7.62], [-7.05, 1.42, 9.09], [-7.05, 4.7, 9.59], [-0.0, 0.04, 10.99], [-0.01, 3.27, 11.05], [-7.05, 6.62, 10.98], [-7.05, 4.98, 12.63], [-7.05, 1.66, 12.63], [0.0, 3.32, 14.29], [0.0, 0.0, 14.29], [-7.05, 3.32, 14.29], [-7.05, 1.66, 15.95], [-7.05, 4.98, 15.95], [0.0, 0.0, 17.61], [0.0, 3.32, 17.61], [-7.05, 0.0, 17.61], [-7.05, 4.98, 19.28], [-7.05, 1.66, 19.28], [0.0, 3.32, 20.94], [0.0, 0.0, 20.94], [-7.05, 3.32, 20.94], [-7.05, 1.66, 22.6], [-7.05, 4.98, 22.6], [-9.38, 0.1, 24.38], [-0.01, 3.32, 24.16], [-7.03, 6.63, 24.24], [-6.89, 4.92, 25.86], [-6.76, 1.6, 25.97], [-0.03, 3.19, 27.06], [-9.16, 6.48, 27.45], [-7.05, 3.21, 27.66], [-7.59, 1.53, 29.39], [-8.6, 2.3, 46.64], [-0.17, 0.34, 47.2], [-8.82, 5.94, 45.28], [-0.22, 3.73, 45.19], [-8.81, 2.61, 43.29], [-6.47, 2.61, 43.34], [-8.82, 5.94, 41.43], [-0.22, 3.73, 41.43], [-8.82, 2.61, 39.55], [-0.22, 0.41, 39.55], [-8.82, 5.94, 37.66], [-0.22, 3.73, 37.66], [-8.82, 2.61, 35.77], [-6.48, 2.63, 35.77], [-8.82, 5.95, 33.84], [-0.26, 3.76, 33.93], [-8.8, 2.57, 32.19], [-6.46, 2.58, 31.9], [-7.77, 4.74, 28.8], [-0.08, 3.48, 30.06], [-2.34, 0.08, 46.64], [-3.3, 4.77, 47.2], [-2.56, 3.72, 45.28], [-3.35, 1.52, 45.19], [-2.55, 0.39, 43.29], [-0.2, 0.4, 43.34], [-2.56, 3.72, 41.43], [-3.35, 1.52, 41.43], [-2.56, 0.4, 39.55], [-3.35, 4.84, 39.55], [-2.56, 3.72, 37.66], [-3.35, 1.52, 37.66], [-2.56, 0.4, 35.77], [-0.22, 0.41, 35.77], [-2.59, 3.77, 33.84], [-3.41, 1.59, 33.99], [-2.53, 0.37, 32.33], [-0.21, 0.38, 31.91], [-1.91, 2.46, 29.05], [-3.36, 1.45, 30.37], [-5.47, 4.51, 46.64], [-6.43, 2.55, 47.2], [-5.69, 1.51, 45.28], [-6.48, 5.94, 45.19], [-5.68, 4.82, 43.29], [-3.34, 4.83, 43.34], [-5.69, 1.51, 41.43], [-6.48, 5.95, 41.43], [-5.69, 4.83, 39.55], [-6.48, 2.63, 39.55], [-5.69, 1.51, 37.66], [-6.48, 5.95, 37.66], [-5.69, 4.83, 35.77], [-3.35, 4.84, 35.77], [-5.75, 1.5, 33.85], [-6.48, 5.91, 33.88], [-5.62, 4.71, 32.12], [-3.29, 4.86, 31.88], [-4.67, 0.17, 29.11], [-6.38, 5.82, 30.22]], "relaxed_positions_A": [[-2.35, 5.43, 6.56], [-4.7, 3.08, 7.6], [-4.7, 6.52, 7.91], [-2.35, 3.47, 7.62], [-2.35, 1.42, 9.09], [-2.35, 4.7, 9.59], [-4.7, 0.04, 10.99], [-4.7, 3.27, 11.05], [-2.35, 6.62, 10.98], [-2.35, 4.98, 12.63], [-2.35, 1.66, 12.63], [-4.7, 3.32, 14.29], [-4.7, 0.0, 14.29], [-2.35, 3.32, 14.29], [-2.35, 1.66, 15.95], [-2.35, 4.98, 15.95], [-4.7, 0.0, 17.61], [-4.7, 3.32, 17.61], [-2.35, 0.0, 17.61], [-2.35, 4.98, 19.28], [-2.35, 1.66, 19.28], [-4.7, 3.32, 20.94], [-4.7, 0.0, 20.94], [-2.35, 3.32, 20.94], [-2.35, 1.66, 22.6], [-2.35, 4.98, 22.6], [-4.7, 6.54, 24.02], [-4.73, 3.31, 24.1], [-2.36, 0.04, 24.28], [-2.4, 5.08, 25.99], [-2.83, 1.76, 25.9], [-4.81, 3.74, 28.35], [-4.7, 6.46, 26.95], [-2.46, 3.41, 27.58], [-1.51, 5.79, 29.69], [-7.05, 5.43, 6.56], [-0.0, 3.08, 7.6], [-0.01, 6.52, 7.91], [-7.05, 3.47, 7.62], [-7.05, 1.42, 9.09], [-7.05, 4.7, 9.59], [-0.0, 0.04, 10.99], [-0.01, 3.27, 11.05], [-7.05, 6.62, 10.98], [-7.05, 4.98, 12.63], [-7.05, 1.66, 12.63], [0.0, 3.32, 14.29], [0.0, 0.0, 14.29], [-7.05, 3.32, 14.29], [-7.05, 1.66, 15.95], [-7.05, 4.98, 15.95], [0.0, 0.0, 17.61], [0.0, 3.32, 17.61], [-7.05, 0.0, 17.61], [-7.05, 4.98, 19.28], [-7.05, 1.66, 19.28], [0.0, 3.32, 20.94], [0.0, 0.0, 20.94], [-7.05, 3.32, 20.94], [-7.05, 1.66, 22.6], [-7.05, 4.98, 22.6], [-9.39, 0.09, 24.36], [0.0, 3.31, 24.22], [-7.02, 6.63, 24.26], [-6.94, 4.88, 25.83], [-6.76, 1.58, 26.0], [-0.07, 3.11, 27.15], [-9.16, 6.48, 27.46], [-7.07, 3.21, 27.71], [-7.63, 1.52, 29.48], [-8.6, 2.27, 46.71], [-0.17, 0.31, 47.26], [-8.83, 5.91, 45.35], [-0.22, 3.7, 45.26], [-8.82, 2.58, 43.36], [-6.47, 2.58, 43.4], [-8.82, 5.91, 41.5], [-0.22, 3.7, 41.5], [-8.82, 2.59, 39.61], [-0.22, 0.38, 39.61], [-8.82, 5.91, 37.72], [-0.22, 3.7, 37.72], [-8.82, 2.59, 35.84], [-6.48, 2.6, 35.84], [-8.82, 5.94, 33.9], [-0.25, 3.75, 33.99], [-8.81, 2.58, 32.23], [-6.5, 2.54, 31.97], [-7.78, 4.79, 28.72], [-0.08, 3.49, 30.12], [-2.34, 0.06, 46.71], [-3.3, 4.74, 47.26], [-2.56, 3.69, 45.35], [-3.35, 1.49, 45.26], [-2.55, 0.37, 43.36], [-0.21, 0.37, 43.4], [-2.56, 3.69, 41.5], [-3.35, 1.49, 41.5], [-2.56, 0.37, 39.61], [-3.35, 4.81, 39.61], [-2.56, 3.69, 37.72], [-3.35, 1.49, 37.72], [-2.56, 0.37, 35.84], [-0.22, 0.38, 35.84], [-2.58, 3.74, 33.9], [-3.41, 1.56, 34.05], [-2.54, 0.32, 32.39], [-0.22, 0.37, 31.97], [-2.04, 2.63, 29.22], [-3.37, 1.38, 30.43], [-5.47, 4.49, 46.71], [-6.44, 2.53, 47.26], [-5.69, 1.48, 45.35], [-6.48, 5.92, 45.26], [-5.69, 4.79, 43.36], [-3.34, 4.8, 43.4], [-5.69, 1.48, 41.5], [-6.48, 5.92, 41.5], [-5.69, 4.8, 39.61], [-6.48, 2.6, 39.61], [-5.69, 1.48, 37.72], [-6.48, 5.92, 37.72], [-5.69, 4.8, 35.84], [-3.35, 4.81, 35.84], [-5.75, 1.48, 33.9], [-6.48, 5.91, 33.95], [-5.62, 4.7, 32.17], [-3.28, 4.79, 31.95], [-4.69, 0.2, 29.11], [-6.34, 5.75, 30.22]], "largest_force_eV_per_A": 0.034}, "notes_on_the_results": {"warnings": ["Ca₃PN's bare levels, and so the dipole, are those of its partly filled plane, and may be far from a real surface's. So may the line-up, where the crystals hardly bond.", "The joined cell has rearranged, moving an atom of Ca in Ca₃PN by 3.2 Å and an atom of Zn in ZnS by 2.1 Å, and another search could end elsewhere.", "The crystals have begun to react or mix, and the values include that. These atoms have lost at least half of their shortest bonds to their own crystal, and are bonded to the other: 1 Ca of Ca₃PN (from N to S)."]}, "run_times": ["structure search with the learned potential PET-MAD and D3 (130 atoms): 368 s on 16 vCPUs (AMD EPYC).", "r²SCAN+rVV10 potentials and edges of a bulk crystal in our DFT code, 2 runs (2 to 5 atoms): 4 s each on 16 vCPUs (AMD EPYC).", "HSE06 band edges of a bulk crystal in our DFT code, 2 runs (2 to 5 atoms): 7 to 9 s each on 16 vCPUs (AMD EPYC, Intel Xeon).", "r²SCAN+rVV10 relaxation of a slab in our DFT code, 3 runs (60 to 130 atoms): 42 to 885 s each on 16 vCPUs (Intel Xeon).", "r²SCAN+rVV10 single point of a slab in our DFT code, 3 runs (60 to 130 atoms): 31 to 219 s each on 16 vCPUs (Intel Xeon)."]}